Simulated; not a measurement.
{"formula": "Mg2Nb2O7", "space_group": "P-1", "property": "infrared spectrum", "method": {"name": "r²SCAN, from the harmonic vibrations at Γ and the Born charges", "program": "dft", "known_error": "In our tests of r²SCAN on 200 measured infrared and Raman lines of 41 crystals, half of the frequencies were within 1.6% and nine in ten within 7%, soft ones worst, but no intensity was compared with a measurement."}, "notes": ["By symmetry, the optical modes are 33Ag, seen in Raman spectra alone; and 30Au, seen in infrared spectra alone.", "Only a few kinds of bond are examined in naming a mode's motion, so it may also stretch others.", "The lines are at their harmonic, transverse frequencies. Stability away from Γ wasn't calculated. Intensities are areas, averaged over directions and for a mole of the formula as it's written. A relative one has the largest as 100, and is null where symmetry forbids the line. Only the main shares of the kinetic energy are given.", "The remaining notes are on the crystal's structure and ground state.", "In a wide-gap oxide of Ti, V, Nb, Ta, Mo or W, the gap in r²SCAN is typically 0 to 15% below the measured edge of absorption, by our tests."], "caution": "Some of these results are doubtful; see the notes after them.", "structure": {"cell": {"a": 5.276, "b": 5.391, "c": 10.373, "alpha": 103.7, "beta": 95.19, "gamma": 100.25}, "sites": [["Mg", "2i", 0.0057, 0.2912, 0.0861], ["Mg", "2i", 0.0092, 0.2887, 0.5722], ["Nb", "2i", 0.3737, 0.3167, 0.8563], ["Nb", "2i", 0.4283, 0.2435, 0.3625], ["O", "2i", 0.1462, 0.4675, 0.7615], ["O", "2i", 0.1606, 0.0787, 0.9183], ["O", "2i", 0.1466, 0.0655, 0.4165], ["O", "2i", 0.2765, 0.5653, 0.5042], ["O", "2i", 0.291, 0.5966, 0.0227], ["O", "2i", 0.3356, 0.3664, 0.2194], ["O", "2i", 0.4418, 0.0598, 0.7056]], "relaxed_in": "r²SCAN", "starting_structure": "a guess, made by putting other elements into another crystal's structure, and relaxing or resizing it with learned potentials"}, "values": {"infrared_active_lines": 30, "strongest_line_cm-1": 658, "its_intensity_km_per_mol": 1778, "total_intensity_km_per_mol": 11693, "highest_polar_longitudinal_frequency_cm-1": 942, "lines": [{"frequency_cm-1": 73, "symmetry": "Au", "relative_intensity": 0, "raman_active": false, "kinetic_energy": "Nb 59%, O 27%"}, {"frequency_cm-1": 80, "symmetry": "Ag", "relative_intensity": null, "raman_active": true, "kinetic_energy": "Nb 60%, O 36%"}, {"frequency_cm-1": 102, "symmetry": "Ag", "relative_intensity": null, "raman_active": true, "kinetic_energy": "O 60%, Nb 34%"}, {"frequency_cm-1": 113, "symmetry": "Au", "relative_intensity": 0, "raman_active": false, "kinetic_energy": "O 80%, Nb 16%"}, {"frequency_cm-1": 123, "symmetry": "Ag", "relative_intensity": null, "raman_active": true, "kinetic_energy": "O 56%, Nb 40%"}, {"frequency_cm-1": 136, "symmetry": "Au", "relative_intensity": 0, "raman_active": false, "kinetic_energy": "O 50%, Nb 25%, Mg 24%"}, {"frequency_cm-1": 141, "symmetry": "Ag", "relative_intensity": null, "raman_active": true, "kinetic_energy": "Nb 46%, O 46%"}, {"frequency_cm-1": 165, "symmetry": "Au", "relative_intensity": 11, "raman_active": false, "kinetic_energy": "Nb 45%, O 41%"}, {"frequency_cm-1": 182, "symmetry": "Au", "relative_intensity": 28, "raman_active": false, "kinetic_energy": "O 49%, Nb 32%, Mg 19%"}, {"frequency_cm-1": 188, "symmetry": "Ag", "relative_intensity": null, "raman_active": true, "kinetic_energy": "Nb 51%, O 41%"}, {"frequency_cm-1": 190, "symmetry": "Ag", "relative_intensity": null, "raman_active": true, "kinetic_energy": "O 50%, Nb 45%"}, {"frequency_cm-1": 198, "symmetry": "Ag", "relative_intensity": null, "raman_active": true, "kinetic_energy": "O 49%, Nb 31%, Mg 20%"}, {"frequency_cm-1": 202, "symmetry": "Au", "relative_intensity": 5, "raman_active": false, "kinetic_energy": "O 71%, Mg 23%"}, {"frequency_cm-1": 218, "symmetry": "Au", "relative_intensity": 5, "raman_active": false, "kinetic_energy": "O 92%"}, {"frequency_cm-1": 222, "symmetry": "Ag", "relative_intensity": null, "raman_active": true, "kinetic_energy": "O 72%, Nb 18%"}, {"frequency_cm-1": 230, "symmetry": "Ag", "relative_intensity": null, "raman_active": true, "kinetic_energy": "Mg 41%, O 39%, Nb 20%"}, {"frequency_cm-1": 243, "symmetry": "Au", "relative_intensity": 16, "raman_active": false, "kinetic_energy": "O 52%, Mg 27%, Nb 21%"}, {"frequency_cm-1": 247, "symmetry": "Ag", "relative_intensity": null, "raman_active": true, "kinetic_energy": "O 62%, Mg 30%"}, {"frequency_cm-1": 255, "symmetry": "Ag", "relative_intensity": null, "raman_active": true, "kinetic_energy": "O 48%, Mg 34%, Nb 18%"}, {"frequency_cm-1": 259, "symmetry": "Au", "relative_intensity": 13, "raman_active": false, "kinetic_energy": "O 49%, Mg 34%, Nb 16%"}, {"frequency_cm-1": 263, "symmetry": "Ag", "relative_intensity": null, "raman_active": true, "kinetic_energy": "Mg 48%, O 43%"}, {"frequency_cm-1": 265, "symmetry": "Au", "relative_intensity": 13, "raman_active": false, "kinetic_energy": "O 52%, Mg 39%"}, {"frequency_cm-1": 279, "symmetry": "Ag", "relative_intensity": null, "raman_active": true, "kinetic_energy": "O 53%, Mg 26%, Nb 21%"}, {"frequency_cm-1": 291, "symmetry": "Au", "relative_intensity": 10, "raman_active": false, "kinetic_energy": "O 77%, Mg 18%"}, {"frequency_cm-1": 305, "symmetry": "Au", "relative_intensity": 4, "raman_active": false, "kinetic_energy": "O 44%, Mg 31%, Nb 25%"}, {"frequency_cm-1": 309, "symmetry": "Ag", "relative_intensity": null, "raman_active": true, "kinetic_energy": "O 51%, Mg 27%, Nb 22%"}, {"frequency_cm-1": 314, "symmetry": "Au", "relative_intensity": 4, "raman_active": false, "kinetic_energy": "O 70%, Mg 19%"}, {"frequency_cm-1": 316, "symmetry": "Ag", "relative_intensity": null, "raman_active": true, "kinetic_energy": "O 73%, Mg 16%"}, {"frequency_cm-1": 324, "symmetry": "Ag", "relative_intensity": null, "raman_active": true, "kinetic_energy": "Mg 49%, O 46%"}, {"frequency_cm-1": 330, "symmetry": "Au", "relative_intensity": 16, "raman_active": false, "kinetic_energy": "Mg 58%, O 35%"}, {"frequency_cm-1": 336, "symmetry": "Ag", "relative_intensity": null, "raman_active": true, "kinetic_energy": "O 48%, Mg 29%, Nb 22%"}, {"frequency_cm-1": 352, "symmetry": "Au", "relative_intensity": 22, "raman_active": false, "kinetic_energy": "Mg 63%, O 30%"}, {"frequency_cm-1": 366, "symmetry": "Ag", "relative_intensity": null, "raman_active": true, "kinetic_energy": "Mg 56%, O 39%"}, {"frequency_cm-1": 369, "symmetry": "Au", "relative_intensity": 28, "raman_active": false, "kinetic_energy": "O 75%, Mg 20%"}, {"frequency_cm-1": 379, "symmetry": "Ag", "relative_intensity": null, "raman_active": true, "kinetic_energy": "O 44%, Mg 38%, Nb 17%"}, {"frequency_cm-1": 381, "symmetry": "Ag", "relative_intensity": null, "raman_active": true, "kinetic_energy": "O 64%, Mg 31%"}, {"frequency_cm-1": 390, "symmetry": "Au", "relative_intensity": 43, "raman_active": false, "kinetic_energy": "O 55%, Mg 34%"}, {"frequency_cm-1": 401, "symmetry": "Au", "relative_intensity": 6, "raman_active": false, "kinetic_energy": "O 50%, Mg 28%, Nb 22%"}, {"frequency_cm-1": 406, "symmetry": "Ag", "relative_intensity": null, "raman_active": true, "kinetic_energy": "O 73%, Nb 22%"}, {"frequency_cm-1": 414, "symmetry": "Au", "relative_intensity": 21, "raman_active": false, "kinetic_energy": "O 82%"}, {"frequency_cm-1": 433, "symmetry": "Ag", "relative_intensity": null, "raman_active": true, "kinetic_energy": "O 81%"}, {"frequency_cm-1": 440, "symmetry": "Au", "relative_intensity": 8, "raman_active": false, "kinetic_energy": "O 63%, Mg 24%"}, {"frequency_cm-1": 450, "symmetry": "Ag", "relative_intensity": null, "raman_active": true, "kinetic_energy": "O 47%, Mg 45%"}, {"frequency_cm-1": 452, "symmetry": "Au", "relative_intensity": 5, "raman_active": false, "kinetic_energy": "O 91%"}, {"frequency_cm-1": 459, "symmetry": "Ag", "relative_intensity": null, "raman_active": true, "kinetic_energy": "O 79%, Mg 16%"}, {"frequency_cm-1": 477, "symmetry": "Au", "relative_intensity": 43, "raman_active": false, "kinetic_energy": "O 75%, Mg 20%"}, {"frequency_cm-1": 495, "symmetry": "Ag", "relative_intensity": null, "raman_active": true, "kinetic_energy": "O 78%, Mg 19%"}, {"frequency_cm-1": 512, "symmetry": "Ag", "relative_intensity": null, "raman_active": true, "kinetic_energy": "O 88%"}, {"frequency_cm-1": 516, "symmetry": "Au", "relative_intensity": 12, "raman_active": false, "kinetic_energy": "O 86%"}, {"frequency_cm-1": 586, "symmetry": "Au", "relative_intensity": 67, "raman_active": false, "kinetic_energy": "O 83%", "motion": "stretches Nb–O"}, {"frequency_cm-1": 637, "symmetry": "Ag", "relative_intensity": null, "raman_active": true, "kinetic_energy": "O 94%", "motion": "stretches Nb–O"}, {"frequency_cm-1": 650, "symmetry": "Ag", "relative_intensity": null, "raman_active": true, "kinetic_energy": "O 90%", "motion": "stretches Nb–O"}, {"frequency_cm-1": 658, "symmetry": "Au", "relative_intensity": 100, "raman_active": false, "kinetic_energy": "O 86%", "motion": "stretches Nb–O"}, {"frequency_cm-1": 680, "symmetry": "Au", "relative_intensity": 6, "raman_active": false, "kinetic_energy": "O 80%", "motion": "stretches Nb–O"}, {"frequency_cm-1": 704, "symmetry": "Ag", "relative_intensity": null, "raman_active": true, "kinetic_energy": "O 90%", "motion": "stretches Nb–O"}, {"frequency_cm-1": 709, "symmetry": "Au", "relative_intensity": 96, "raman_active": false, "kinetic_energy": "O 85%", "motion": "stretches Nb–O"}, {"frequency_cm-1": 748, "symmetry": "Ag", "relative_intensity": null, "raman_active": true, "kinetic_energy": "O 87%", "motion": "stretches Nb–O"}, {"frequency_cm-1": 771, "symmetry": "Au", "relative_intensity": 44, "raman_active": false, "kinetic_energy": "O 85%, Nb 15%", "motion": "stretches Nb–O"}, {"frequency_cm-1": 817, "symmetry": "Au", "relative_intensity": 2, "raman_active": false, "kinetic_energy": "O 91%", "motion": "stretches Nb–O"}, {"frequency_cm-1": 849, "symmetry": "Ag", "relative_intensity": null, "raman_active": true, "kinetic_energy": "O 89%", "motion": "stretches Nb–O"}, {"frequency_cm-1": 868, "symmetry": "Ag", "relative_intensity": null, "raman_active": true, "kinetic_energy": "O 90%", "motion": "stretches Nb–O"}, {"frequency_cm-1": 880, "symmetry": "Au", "relative_intensity": 25, "raman_active": false, "kinetic_energy": "O 98%", "motion": "stretches Nb–O"}, {"frequency_cm-1": 924, "symmetry": "Ag", "relative_intensity": null, "raman_active": true, "kinetic_energy": "O 94%", "motion": "stretches Nb–O"}]}, "ground_state": {"method": "r²SCAN", "program": "dft", "energy_above_hull_meV_per_atom": 45, "magnetic_order": "none"}, "notes_on_the_results": {"notes": ["The second strongest line, at 709 cm⁻¹, is 96% as strong as the strongest, so a small error could make them change places.", "The Born charges, as means over directions and each element's atoms, are 2.34 for Mg, 5.32 for Nb and −2.19 for O. A line's dipole needn't follow from the mean Born charges, since their principal values run from 1.85 to 2.82 for Mg, from 4.00 to 6.88 for Nb and from −6.18 to −0.87 for O.", "The remaining notes are on the crystal's structure and ground state.", "The crystal's relaxation moved far from the starting structure."]}, "run_times": {"this_property": ["r²SCAN DFPT Γ-point phonons, permittivity and Born charges with their ground state (22 atoms, 40 k-points, further k-points of its own for the field's response): 65 s on 16 vCPUs (Intel Xeon)."]}}